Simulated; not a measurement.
{"formula": "Ta2Fe6B", "space_group": "I4/mmm", "property": "magnetic ground state among collinear orders", "method": {"name": "r²SCAN", "program": "dft", "known_error": "On metals of V to Ni other than oxides and halides in our tests, it told rightly whether a magnet has a net moment or is an antiferromagnet in 82 of 96, made strong magnets' net moments 14% too large on average, and gave moments to 13 of 22 that have no magnetic order. Its competing phases and elements may have used any of our builds. Put on one zero, their energies agreed within 0.13 meV per atom in nine of ten, but about one magnetic run in fifty ended in another state."}, "notes": ["The moments are spins alone, and a site's is that within a sphere whose radius is about 0.4 of its atom's shortest bond.", "A label such as Fe2 counts that element's sites, in the structure's order.", "The values with spin–orbit coupling rest on a further run, with no atom moved and the spins started along c. All the others leave it out.", "Plain r²SCAN's moments in the antiferromagnetic metals that we tested were about right where the measured ones are large, but 1 to 2 μB too high where those are about 2 μB or less. Plain r²SCAN also gives moments, small or large, to many metals that have no magnetic order."], "caution": "Some of these results are doubtful; see the notes after them.", "structure": {"cell": {"a": 5.202, "c": 7.91}, "sites": [["Ta", "4d", 0, 0.5, 0.25], ["Fe", "4e", 0, 0, 0.2544], ["Fe", "8h", 0.2653, 0.2653, 0], ["B", "2a", 0, 0, 0]], "relaxed_in": "r²SCAN", "starting_structure": "a guess, made by putting other elements into a known structure and scaling its cell"}, "values": {"magnetic_order": "antiferromagnetic", "kind_of_order_is_decided_in_this_method": true, "net_moment_μB_per_formula_unit": 0.0, "site_moments_μB": {"Fe2": [1.68, -1.68], "Fe1": [1.95, -1.95], "B": [0.14, -0.14]}, "with_spin_orbit": {"sizes_of_spin_moments_μB": {"Fe": {"from": 1.67, "to": 1.93}}}, "without_it_on_the_same_k_points": {"sizes_of_spin_moments_μB": {"Fe": {"from": 1.67, "to": 1.94}}}, "list_of_orders": [{"order": "the ground state's order (spins opposed in 2/3 of the Fe–Fe pairs at 2.55 Å, none at 2.74 Å and none at 3.60 Å)", "energy_meV_per_magnetic_atom": -45}, {"order": "spins opposed in 2/3 of the Fe–Fe pairs at 2.55 Å, 2/3 at 2.74 Å and none at 3.60 Å (1.0 to 1.8 μB on Fe)", "energy_meV_per_magnetic_atom": -42}, {"order": "spins opposed in 2/3 of the Fe–Fe pairs at 2.55 Å, 2/3 at 2.74 Å and 1/3 at 3.60 Å (0.5 to 1.6 μB on Fe)", "energy_meV_per_magnetic_atom": -35}, {"order": "Fe opposed to Ta (spins opposed in none of the Fe–Fe pairs at 2.55 Å, all of the Fe–Ta pairs at 2.65 Å, none of the Fe–Fe pairs at 2.74 Å and none at 3.60 Å) (0.6 μB on Ta)", "energy_meV_per_magnetic_atom": 0}]}, "ground_state": {"method": "r²SCAN", "program": "dft", "energy_above_hull_meV_per_atom": 304}, "notes_on_the_results": {"notes": ["By their coarse meshes of k-points, the list's energies can be several meV off.", "The crystal's relaxation began in space group Fm-3m with 9 atoms in the primitive cell, and didn't keep that symmetry.", "Spins are parallel out to 2.44 Å, and opposed in all of the Fe1–Fe2 pairs at 2.60 Å and in none of the Fe2–Fe2 pairs at 2.76 Å.", "This is the lowest state found from 27 collinear starts. The list's distances and energies, per Fe, are from rougher runs with fewer k-points, on the structure relaxed from parallel spins. With the two compared states relaxed and with the full k-points, this state lies 68 meV per Fe below the state that parallel spins led to. Some spins of a parallel start turned over by themselves, so there is no relaxed parallel state to compare with. The list leaves out further states, from −35 up.", "By our own fit to the orders' energies, the Fe–Fe pairs at 2.55 Å favour opposed spins, yet this order has 1/3 of them parallel. So a non-collinear order, which this search leaves out, is likely to be lower."]}}